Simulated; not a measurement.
{"reaction": "SiCl(CH3)3 + SiH2 → CH3Si(CH3)2SiH2Cl", "what": "Insertion in the gas: SiH2 inserts into the Si–Cl bond.", "about": "One reaction of two uncharged molecules in the gas. The first is a precursor for atomic layer or chemical vapour deposition, a fragment of one or the product of its earlier exchanges, and the other a co-reactant, etchant, by-product or radical that it may meet. Such reactions run where doses overlap, and are only analogues of those on a surface. The reaction was listed by rule, so the same pair may react faster in another way, and its molecules may never have been made. Each is taken as a monomer, though some, such as BH3 and many of Al's, dimerise. Formulas show which atoms are joined, and no multiple bonds.", "method": {"program": "PySCF 2.15.1, in Gaussian basis sets with density fitting. Elements beyond Kr have scalar-relativistic core potentials, and lighter ones no relativity.", "search": "The learned potential OrbMol-v2 searched each molecule's shapes, conformers and spins. It sought the path from random guesses with the bonds half made, and by drawing the free molecules together, and followed each saddle down on both sides. Isomers of one complex are taken to interconvert freely.", "structures": "The lowest few forms of each molecule and the lowest path's saddles were relaxed in ωB97X-D3(BJ), in def2-TZVP with def2-SVP on C and H. So were that path's intermediates, and the reactants' complex and the deepest one where the potential binds them by over 34 kJ/mol, in one whole spin. That functional also gave the harmonic vibrations (by finite differences), the dipoles, the Mayer bond orders and the Hirshfeld charges, whose free atoms are spherical, spin-restricted Hartree–Fock ones.", "energies": "Single points on those structures in def2-TZVPD, with no counterpoise correction. ωB97M-V is the main method, and each molecule has the spin that is lowest in it. Open shells are unrestricted, and so is a singlet saddle, pair's complex or molecule with a partly filled d shell, where ωB97X-D3(BJ) finds that lower. Those states were tested for stability only in that functional, from which the others start. The d⁰ molecules of Cr, Ru and Os were tested too, unless a doubt says otherwise, but are taken as open shells only where all four functionals prefer that by 8 kJ/mol or more, since exact exchange favours it. Other singlet molecules are restricted and untested. r²SCAN has no exact exchange, and usually puts barriers too low. Spin–orbit coupling is left out, but for the levels of free O, OH and halogen atoms, which are from separate first-order PBE0 runs in our DFT code.", "CCSD(T)": "On restricted Hartree–Fock orbitals with a frozen core, in def2-TZVPP, plus MP2's change on going to def2-QZVPP. It isn't extrapolated to a complete basis. Transition metals' outer s and p shells, and the d shells of Ga to Br and In to I, are correlated in these valence bases with no counterpoise correction, which overbinds their saddles and complexes (by up to 26 kJ/mol, or 39%, in a few tests in MP2).", "thermal_terms": "Ideal gases at 1 bar, of rigid rotors with unscaled harmonic vibrations, each in one conformer. The entropy of modes under about 100 cm⁻¹ is damped by Grimme's formula. All the methods share these terms.", "rates": "Transition-state theory from the free reactants over each saddle, with Eckart's tunnelling. That is in series with their meeting, as hard spheres 5 Å across, and with the products' parting, by detailed balance with such a meeting (or for a single product, with its falling apart at kT/h). They're forward rates, in the limit of high pressure, with any complex in a steady state. An error of 10 kJ/mol changes one eightfold at 300 °C. The shared entropies' error can be tenfold too, and isn't in the spread."}, "known_errors": ["Against measurements on small molecules, ωB97M-V missed three of our five marks. Its reaction enthalpies are off by 7 kJ/mol on average (8%) in 27 cases with no transition metal, which passed, and by 20 (24%) in 14 with one, which missed. Its 16 rates of abstraction are off threefold on average, which passed. Its 12 other rates are off twentyfold, and their changes between like cases by 106%, which missed. The worst are its only two of transition metals: Ti(NMe2)4 with NH3 is ten million times too slow, for no known reason, and Fe(CO)4 with H2, which changes spin, 20,000 times too fast. Its 20 activation energies are off by 7 kJ/mol (42%), which missed. In that order CCSD(T), which lacks that Ti case, is off by 6%, 16%, elevenfold, eightfold and 21%. Four more cases have no calculated rate. Nearly all the rates are of silanes and germanes, and none is of Mo, W, Ru, Rh or Ir, nor of an exchange between centres, a silylation, an addition to an oxo or a transfer of O.", "In 47 random cases with a rate, most of them small, a separate search from other random starts gave one over ten times higher in 1 (2%), by 300,000 times, and over ten times lower in 2.", "DFT refines only the potential's lowest saddle for a stage, unless that fails. "], "molecules": {"SiCl(CH3)3": {"spin": "singlet", "reacting_bonds": ["Si–Cl 2.08 Å, order 1.09"], "charges_e": ["Si +0.39"], "dipole_D": 2.32, "symmetry_number": 3}, "SiH2": {"spin": "singlet", "dipole_D": 0.27, "symmetry_number": 2}, "CH3Si(CH3)2SiH2Cl": {"spin": "singlet", "reacting_bonds": ["Si–Si 2.33 Å, order 0.91", "Si–Cl 2.08 Å, order 1.08"], "charges_e": ["Si +0.29", "Si +0.22"], "dipole_D": 2.48, "symmetry_number": 1}}, "the_parted_bond_in_the_product": "Si–Cl 3.54 Å, order 0.00", "reaction_enthalpy_at_298_K_kJ_mol": {"ωB97M-V": -190.4, "PW6B95-D3(BJ)": -206.7, "PBE0-D3(BJ)": -220.8, "r²SCAN-D4": -221.8, "CCSD(T)": -196.3, "range": "31.4 kJ/mol, 15% of their mean size", "signs": "agree"}, "of_which_zero_point_kJ_mol": 15.8, "reaction_entropy_at_298_K_J_mol_K": -144.6, "ωB97M-V_reaction_free_energy_at_1_bar_kJ_mol": {"100 °C": -135.8, "200 °C": -120.4, "300 °C": -105.0, "400 °C": -89.6}, "paths": [{"whole_spin": "singlet", "tries": 128, "path": "The lowest found. A lower one may exist.", "stages": [{"saddle_between": "the reactants' complex and the product, by descents on the potential, whose saddle is like this one", "imaginary_mode_cm-1": "248i", "enthalpy_over_the_free_reactants_at_298_K_kJ_mol": {"ωB97M-V": -5.7, "PW6B95-D3(BJ)": -21.8, "PBE0-D3(BJ)": -29.7, "r²SCAN-D4": -31.6, "CCSD(T)": 0.3, "range": "31.9 kJ/mol, 179% of their mean size", "signs": "too near zero to tell"}, "of_which_zero_point_kJ_mol": 11.1, "entropy_at_298_K_J_mol_K": -159.6, "parting": ["Si–Cl 2.33 Å, order 0.62"], "forming": ["Si–Si 2.65 Å, order 0.51", "Si–Cl 2.29 Å, order 0.66"], "charge_on_the_first_reactants_atoms_e": 0.09, "structure_Å": "C 0.00 0.00 0.00; H 1.00 0.41 0.23; H -0.71 0.84 -0.07; H 0.05 -0.48 -0.99; Si -0.48 -1.22 1.35; C 0.78 -2.60 1.24; H 1.75 -2.20 0.90; H 0.90 -3.10 2.21; H 0.45 -3.35 0.51; C -0.61 -0.21 2.91; H 0.10 0.64 2.88; H -0.41 -0.82 3.80; H -1.62 0.21 3.01; Cl -2.50 -1.64 0.28; Si -2.36 -2.89 2.19; H -2.69 -4.22 1.56; H -3.69 -2.49 2.76"}], "lowest_complexes_found": [{"what": "the reactants' complex", "enthalpy_over_the_free_reactants_at_298_K_kJ_mol": {"ωB97M-V": -44.4, "PW6B95-D3(BJ)": -51.9, "PBE0-D3(BJ)": -55.7, "r²SCAN-D4": -54.8, "range": "11.3 kJ/mol, 22% of their mean size", "signs": "agree"}, "entropy_at_298_K_J_mol_K": -130.3, "parting": ["Si–Cl 2.13 Å, order 0.88"], "forming": ["Si–Si 3.73 Å, order 0.03", "Si–Cl 2.48 Å, order 0.44"], "charge_on_the_first_reactants_atoms_e": 0.24}]}], "rates": {"°C": [100, 200, 300, 400], "log10_rate_constant_cm3_per_molecule_and_s": {"ωB97M-V": [-14.0, -14.0, -14.0, -13.9], "PW6B95-D3(BJ)": [-11.7, -12.2, -12.5, -12.7], "PBE0-D3(BJ)": [-10.6, -11.3, -11.8, -12.1], "r²SCAN-D4": [-10.4, -11.1, -11.6, -11.9], "CCSD(T)": [-14.8, -14.7, -14.5, -14.4], "range": [4.4, 3.6, 2.9, 2.5]}, "ωB97M-V_log10_chance_per_collision": [-4.6, -4.7, -4.7, -4.7], "ωB97M-V_limited_at_300_°C_by": "a saddle", "ωB97M-V_tunnelling_factor_at_the_highest_saddle": [1.0, 1.0, 1.0, 1.0]}, "doubts": ["A single product has to lose its energy in collisions, so at a reactor's low pressure the rate can be far lower, or the product may fall apart in another way.", "Some of these results are doubtful; see the notes after them."], "notes_on_the_results": {"doubts": ["Its highest saddle lies below the free reactants in electronic energy, where transition-state theory overstates the rate. No barrier was sought on the way into the complex before it."]}, "run_times": ["search over shapes, conformers and spins, with the learned potential OrbMol-v2, 3 runs (3 to 17 atoms): 13 to 29 s each on 4 vCPUs (AMD EPYC, Intel Xeon).", "ωB97X-D3(BJ) relaxations and vibrations, and single points in four functionals, in PySCF, 2 runs (14 to 17 atoms): 279 to 694 s each on 8 vCPUs (AMD EPYC, Intel Xeon).", "ωB97X-D3(BJ) relaxations and vibrations, and single points in four functionals, in PySCF (3 atoms): 13 s on 4 vCPUs (AMD EPYC).", "search for a reaction's path, with the learned potential OrbMol-v2, 2 runs (17 atoms): 221 to 432 s each on 16 vCPUs (AMD EPYC, Intel Xeon).", "ωB97X-D3(BJ) saddle search and vibrations, and single points in four functionals, in PySCF (17 atoms): 578 s on 8 vCPUs (AMD EPYC).", "ωB97X-D3(BJ) relaxation of a complex, its vibrations, and single points in four functionals, in PySCF (17 atoms): 507 s on 8 vCPUs (AMD EPYC).", "CCSD(T) in a triple-zeta basis, and MP2 in that and a quadruple-zeta one, in PySCF, 3 runs (14 to 17 atoms): 504 to 2,008 s each on 16 vCPUs (AMD EPYC).", "CCSD(T) in a triple-zeta basis, and MP2 in that and a quadruple-zeta one, in PySCF (3 atoms): 7 s on 4 vCPUs (AMD EPYC)."]}